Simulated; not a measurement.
{"property": "nucleation of a metal on a surface: a small cluster, flat against heaped", "metal": "Re", "atoms": 2, "substrate": "bare GaAs(110)", "series": ["Re clusters on bare GaAs(110), by the number of atoms", "Clusters of 2 atoms on bare GaAs(110), by the metal", "Clusters of 2 Re atoms, by the substrate"], "slab": "The slab was cut from the bulk crystal, with 5 atomic layers and a bare, relaxed back. The lowest 2 are held. Its cell has 60 atoms.", "method": "Plane-wave PAW DFT, with a dipole correction, a 2×2 k-mesh shifted off Γ and 0.03 eV of Gaussian smearing, from which the energies are extrapolated to none. r²SCAN+rVV10 (cutoff 450 eV) chose the structures. PBEsol (420 eV) and rev-vdW-DF2 (420 eV) relaxed those again wherever they give a value, with no wider search. All are on r²SCAN+rVV10's lattice. HSE06+D3(BJ) (420 eV) gives single points on r²SCAN+rVV10's structures. In the DFT code each final energy had a search for lower electronic states with collinear spins, which doesn't try every magnetic order. There is no spin–orbit, zero-point or thermal term, and no vibrations were calculated. The free atom is in each method's lowest state, which needn't be the real atom's.", "search": "The learned potentials PET-MAD-S v1.6.0 and PET-OMat-S v1.0.0 (with D3) and a third one relaxed 350 random, grown and altered starts, and any that split or came within 4.3 Å of its periodic image was dropped. r²SCAN+rVV10 at 450 eV on a 1×1 k-mesh shifted off Γ began to relax 16 of their low structures, and went on with 4, of which 4 had the full settings. A potential also chose some of the relaxations' steps, but every structure here ends on DFT's own forces (at most 0.06 eV/Å, or 0.08 in the other relaxed methods).", "definitions": "A cluster is heaped if an atom sits on top of others, or stands over 1.2 Å above one and clearly further from the slab, so an upright one counts. Any other is called flat, and can be tilted, puckered or even three-dimensional. Either may be a saddle. One under which a bond of the slab has parted counts apart, as reacted. Reactions, alloying and defects weren't searched for. But for their difference, the energies are of the lower of flat and heaped, and a positive binding is a gain.", "known_errors": "This method missed our own marks against measurements. In r²SCAN+rVV10, dimers' binding on metals had a median error of 47% (0.09 eV; always guessing the measured median gives 34%), too strong in 6 of 14, with the right sign in 10 of 11 changes over 0.1 eV. Lone atoms' binding, nearly all on metals, had a median error of 26% (0.53 eV; always guessing the measured median gives 15%), too strong in 21 of 26, with the right sign in 48 of 62 changes over 0.1 eV. Whether the flat cluster of six is the lower gave the observed wetting in 50 of 59 pairs, and wrongly said 'wets' in 9 and 'does not wet' in 0, while guessing that metals alone are wetted gets 50. No nitride, silica or passivated face was among these. A search of twice the effort from another seed, on 25 random pairs of this sort, ended over 0.1 eV lower for 8 of 129 structures and as much higher for 1 (by at most 1.2 eV, or 11% of that one's binding against free atoms). It found 6 forms that the first hadn't, and missed 3. With a denser mesh (and a metal one layer thicker) or a wider sheet, the binding per atom of 12 clusters of four against free atoms moved by at most 0.09 eV (2%). Heaped less flat moved by at most 0.11 eV (10% of its mean size), but for one case whose new search missed the lowest heap, by 2.0 eV.", "doubts": ["Some of these results are doubtful; see the notes after them."], "note": "Its flat form's atoms differ in height by 1.5 Å, so that form isn't a level layer.", "energies_eV": {"heaped less flat, for the whole cluster (positive if flat is lower)": {"r²SCAN+rVV10": 0.56, "PBEsol": 0.35, "rev-vdW-DF2": 0.52, "HSE06+D3(BJ)": 0.56}, "binding per atom, against lone adatoms": {"r²SCAN+rVV10": 0.67, "PBEsol": 0.74, "rev-vdW-DF2": 0.84, "HSE06+D3(BJ)": 0.71}, "binding of the last atom, against a lone adatom": {"r²SCAN+rVV10": 1.34, "PBEsol": 1.48, "rev-vdW-DF2": 1.68, "HSE06+D3(BJ)": 1.42}, "energy per atom over the bulk metal": {"r²SCAN+rVV10": 3.46, "PBEsol": 3.4, "rev-vdW-DF2": 3.24}, "binding per atom, against free atoms": {"r²SCAN+rVV10": 4.5, "PBEsol": 5.39, "rev-vdW-DF2": 4.84, "HSE06+D3(BJ)": 4.16}}, "agreement_on_the_sign": {"heaped less flat, for the whole cluster (positive if flat is lower)": "all 4 methods agree", "binding per atom, against lone adatoms": "all 4 methods agree"}, "reacted_over_the_lowest_intact_in_r²SCAN+rVV10_eV": -1.05, "structures_in_r²SCAN+rVV10": {"surface_cell_ang": [[11.98, 0.0], [0.0, 11.3]], "flat": {"shape": "a line", "raised_atoms": 0, "distances_between_neighbours_ang": [2.21], "each_atom's_nearest_in_the_slab_ang": ["As 2.51, Ga 2.52", "Ga 2.41, As 2.46, As 2.52, Ga 2.67"], "heights_over_the_clean_slab's_highest_atom_but_H_ang": [0.8, -0.7], "largest_move_of_a_slab_atom_but_H_ang": 1.02, "bader_charge_e": 0.24, "atoms'_Hirshfeld_moments_muB": [1.0, -0.6], "moment_of_the_cell_muB": 0.0, "highest_filled_and_lowest_empty_level_on_the_mesh_from_the_vacuum_eV": [-4.6, -3.85], "binding_within_the_cluster_lifted_off_and_frozen_eV": 2.84, "binding_of_that_frozen_cluster_to_the_slab_eV": 6.16, "distance_to_its_periodic_image_ang": 10.0, "atoms_from_its_middle_ang": ["Re -0.38 -0.72 0.75", "Re 0.38 0.72 -0.75"], "nearest_slab_atoms_ang": ["Ga 2.40 1.78 0.03", "As -0.03 3.01 0.05", "As 0.01 -3.03 -0.16", "As 1.98 -0.37 -2.36", "Ga -2.11 1.02 0.14", "As -1.85 -0.16 -2.26", "Ga -0.01 -1.80 -2.39"]}, "heaped": {"shape": "a line", "raised_atoms": 1, "distances_between_neighbours_ang": [2.21], "each_atom's_nearest_in_the_slab_ang": ["Ga 2.36, As 2.41", "Ga 2.43, As 2.65, As 2.69, As 2.77, Ga 2.77"], "heights_over_the_clean_slab's_highest_atom_but_H_ang": [1.44, -0.27], "largest_move_of_a_slab_atom_but_H_ang": 0.92, "bader_charge_e": 0.15, "atoms'_Hirshfeld_moments_muB": [0.1, 0.0], "moment_of_the_cell_muB": 0.0, "highest_filled_and_lowest_empty_level_on_the_mesh_from_the_vacuum_eV": [-4.18, -3.38], "binding_within_the_cluster_lifted_off_and_frozen_eV": 2.85, "binding_of_that_frozen_cluster_to_the_slab_eV": 5.59, "distance_to_its_periodic_image_ang": 10.4, "atoms_from_its_middle_ang": ["Re 0.46 0.52 0.86", "Re -0.46 -0.52 -0.86"], "nearest_slab_atoms_ang": ["Ga 2.22 0.60 -0.72", "As -0.69 2.14 -0.50", "Ga -2.69 0.43 -0.69", "As -0.43 -3.16 -0.68", "As 1.52 -0.69 -2.78", "Ga -0.44 -2.26 -3.01", "As -2.41 -0.77 -2.95"]}, "reacted": {"shape": "a line", "distances_between_neighbours_ang": [2.63], "each_atom's_nearest_in_the_slab_ang": ["As 2.39, As 2.47, Ga 2.48, Ga 2.50, Ga 2.55, Ga 2.59", "As 2.36, As 2.43, As 2.47, As 2.54, Ga 2.62, Ga 2.69"], "heights_over_the_clean_slab's_highest_atom_but_H_ang": [-0.69, -0.79], "slab_bonds_parted": {"As–Ga": 4}, "largest_move_of_a_slab_atom_but_H_ang": 2.22, "bader_charge_e": 0.02, "atoms'_Hirshfeld_moments_muB": [0.0, 0.0], "moment_of_the_cell_muB": 0.0, "highest_filled_and_lowest_empty_level_on_the_mesh_from_the_vacuum_eV": [-5.07, -4.21], "distance_to_its_periodic_image_ang": 9.6, "atoms_from_its_middle_ang": ["Re 0.93 -0.93 0.05", "Re -0.93 0.93 -0.05"], "nearest_slab_atoms_ang": ["As -0.50 -0.35 1.88", "As -0.95 3.23 0.74", "As -2.94 0.52 -1.42", "As 0.28 0.07 -2.11", "Ga -0.97 -2.19 -0.92", "Ga 1.36 -3.39 -0.13", "Ga 3.05 -1.08 -1.35", "Ga 1.59 1.52 -0.43", "Ga -3.21 2.32 0.27", "As 3.12 -2.25 1.10"]}}, "states_in_HSE06+D3(BJ)": {"flat": {"moment_of_the_cell_muB": 0.0, "highest_filled_and_lowest_empty_level_on_the_mesh_from_the_vacuum_eV": [-4.77, -3.57]}, "heaped": {"moment_of_the_cell_muB": 0.0, "highest_filled_and_lowest_empty_level_on_the_mesh_from_the_vacuum_eV": [-4.39, -3.16]}, "clean slab": {"band_edges_from_the_vacuum_on_a_2x2_mesh_through_Gamma_eV": [-5.33, -4.0]}, "D3's_part_of_heaped_less_flat_which_can_jump_with_coordination_eV": 0.04}, "lone_adatom": {"binding_against_the_free_atom_eV": {"r²SCAN+rVV10": 3.83, "PBEsol": 4.65, "rev-vdW-DF2": 4.0, "HSE06+D3(BJ)": 3.45}, "in_r²SCAN+rVV10": {"each_atom's_nearest_in_the_slab_ang": ["Ga 2.46, Ga 2.46, As 2.53, As 2.75, Ga 2.75, As 2.75"], "heights_over_the_clean_slab's_highest_atom_but_H_ang": [-0.39], "largest_move_of_a_slab_atom_but_H_ang": 0.78, "bader_charge_e": 0.23, "atoms'_Hirshfeld_moments_muB": [2.1], "moment_of_the_cell_muB": 3.0, "highest_filled_and_lowest_empty_level_on_the_mesh_from_the_vacuum_eV": [-5.05, -4.17]}}, "free_atom's_unpaired_electrons": {"r²SCAN+rVV10": 5.0, "PBEsol": 5.0, "rev-vdW-DF2": 5.0, "HSE06+D3(BJ)": 5.0}, "bulk_metal_cohesive_energy_eV": {"r²SCAN+rVV10": 7.96, "PBEsol": 8.79, "rev-vdW-DF2": 8.08}, "clean_slab_in_r²SCAN+rVV10": {"band_edges_from_the_vacuum_on_a_2x2_mesh_through_Gamma_eV": [-5.17, -4.16]}, "notes_on_the_results": {"doubts": ["Under the flat cluster, a slab atom over 4.5 Å away moved by 0.5 Å, so its energy may include a change of the surface itself.", "An atom of the flat cluster lies 0.7 Å below the slab's highest atom but H, and so in the surface or a hollow of it.", "The lone adatom is only metastable. A separate search found one that stretches or opens a bond of the surface, and is more strongly bound by 0.63 eV in PBEsol (12% of its binding), 0.69 eV in rev-vdW-DF2 (15% of its binding) and 0.69 eV in r²SCAN+rVV10 (15% of its binding).", "With 2 Re a reacted structure lies lower in r²SCAN+rVV10, so the intact ones that the energies use are only metastable."]}, "run_times": ["relaxations with a learned potential, and not DFT, 6 runs (61 to 62 atoms): 1 to 26 s each on one shared H100.", "search for a cluster's structures on the learned potential PET-MAD-S v1.6.0, 2 runs (61 to 62 atoms): 231 to 353 s each on 8 vCPUs (AMD EPYC).", "search for a cluster's structures on the learned potential PET-OMat-S v1.0.0, 2 runs (61 to 62 atoms): 184 to 307 s each on 8 vCPUs (AMD EPYC, Intel Xeon).", "r²SCAN+rVV10 points of a first look at a cluster, in the DFT code, 10 runs (61 to 62 atoms): 13 to 27 s each on one H100.", "r²SCAN+rVV10 points of a first look at a cluster (first steps chosen on PET-MAD-S v1.6.0, corrected to them), in the DFT code, 8 runs (61 to 62 atoms): 25 to 38 s each on one H100.", "r²SCAN+rVV10 points of a first look at a cluster (first steps chosen on PET-OMat-S v1.0.0, corrected to them), in the DFT code, 5 runs (61 to 62 atoms): 19 to 28 s each on one H100.", "r²SCAN+rVV10 points that relax a cluster (first steps chosen on PET-MAD-S v1.6.0, corrected to them), in the DFT code, 4 runs (61 to 62 atoms): 20 to 44 s each on one H100.", "r²SCAN+rVV10 points that relax a cluster (first steps chosen on PET-OMat-S v1.0.0, corrected to them), in the DFT code, 3 runs (61 to 62 atoms): 18 to 41 s each on one H100.", "r²SCAN+rVV10 points that relax a cluster, with the search for lower states (first steps chosen on PET-MAD-S v1.6.0, corrected to them), in the DFT code, 3 runs (62 atoms): 40 to 56 s each on one H100.", "r²SCAN+rVV10 points that relax a cluster, with the search for lower states (first steps chosen on PET-OMat-S v1.0.0, corrected to them), in the DFT code, 2 runs (61 to 62 atoms): 29 to 71 s each on one H100.", "PBEsol points that relax a cluster, with the search for lower states (first steps chosen on PET-MAD-S v1.6.0, corrected to them), in the DFT code, 2 runs (62 atoms): 42 to 48 s each on one H100.", "rev-vdW-DF2 points that relax a cluster, with the search for lower states (first steps chosen on PET-MAD-S v1.6.0, corrected to them), in the DFT code, 2 runs (62 atoms): 44 to 45 s each on one H100.", "HSE06+D3(BJ) single point of a cluster on its slab, with the search for lower states, in the DFT code, 3 runs (61 to 62 atoms): 60 to 68 s each on one H100.", "r²SCAN+rVV10 single points of a cluster lifted off its slab, with the search for lower states, in the DFT code, 2 runs (2 atoms): 13 to 26 s each on one H100.", "r²SCAN+rVV10 relaxation of a clean slab (60 atoms): 111 s on 16 vCPUs (AMD EPYC).", "test of whether clusters break a slab's bonds, on the learned potential PET-MAD-S v1.6.0 (64 atoms): 164 s on 4 vCPUs (AMD EPYC).", "test of whether clusters break a slab's bonds, on the learned potential PET-OMat-S v1.0.0 (64 atoms): 146 s on 4 vCPUs (AMD EPYC).", "drawing of a cluster's random starts, 14 runs (61 to 66 atoms): 2 to 7 s each on 4 vCPUs (AMD EPYC, Intel Xeon).", "r²SCAN+rVV10 points that relax a cluster, in the DFT code (61 atoms): 13 s on one H100.", "r²SCAN+rVV10 points that relax a cluster, with the search for lower states, in the DFT code (61 atoms): 23 s on one H100.", "PBEsol relaxation of a clean slab, 2 runs (60 atoms): 14 to 120 s each on 16 vCPUs (AMD EPYC).", "PBEsol points that relax a cluster, with the search for lower states, in the DFT code (61 atoms): 23 s on one H100.", "rev-vdW-DF2 relaxation of a clean slab, 2 runs (60 atoms): 21 to 249 s each on 16 vCPUs (AMD EPYC, Intel Xeon).", "rev-vdW-DF2 points that relax a cluster, with the search for lower states, in the DFT code (61 atoms): 23 s on one H100.", "r²SCAN+rVV10 single point of a clean slab, with the search for lower states, in the DFT code (60 atoms): 86 s on 16 vCPUs (AMD EPYC).", "r²SCAN+rVV10 states of a free atom in the DFT code (1 atoms): 34 s on 8 vCPUs (AMD EPYC).", "r²SCAN+rVV10 relaxation of a bulk metal in the DFT code (2 atoms): 15 s on 8 vCPUs (AMD EPYC).", "r²SCAN+rVV10 single point of a clean slab, for its band edges, in the DFT code (60 atoms): 9 s on one H200.", "PBEsol single point of a clean slab, with the search for lower states, in the DFT code (60 atoms): 54 s on 16 vCPUs (AMD EPYC).", "PBEsol states of a free atom in the DFT code (1 atoms): 11 s on 8 vCPUs (AMD EPYC).", "PBEsol relaxation of a bulk metal in the DFT code (2 atoms): 9 s on 8 vCPUs (AMD EPYC).", "rev-vdW-DF2 single point of a clean slab, with the search for lower states, in the DFT code (60 atoms): 70 s on 16 vCPUs (AMD EPYC).", "rev-vdW-DF2 states of a free atom in the DFT code (1 atoms): 17 s on 8 vCPUs (AMD EPYC).", "rev-vdW-DF2 relaxation of a bulk metal in the DFT code (2 atoms): 11 s on 8 vCPUs (AMD EPYC).", "HSE06+D3(BJ) single point of a clean slab, with the search for lower states, in the DFT code (60 atoms): 43 s on one H200.", "HSE06+D3(BJ) states of a free atom in the DFT code (1 atoms): 40 s on 8 vCPUs (AMD EPYC 9755).", "HSE06+D3(BJ) single point of a clean slab, for its band edges, in the DFT code (60 atoms): 15 s on one H200."]}